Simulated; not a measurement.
{"title": "Diffusion of Ti through W₂C, as an interstitial", "series": ["Guests in W₂C, between the sites", "Ti in conducting carbides, between the sites"], "method": "Plane-wave PAW DFT in our DFT code, in a neutral periodic cell of the ideal crystal, of fixed size, at 0 K, with no zero-point energy or spin–orbit coupling. The learned potential PET-OMat-S 1.0 proposed starting structures, and gives none of the values. r²SCAN relaxed them with quicker settings: a 2×2×2 k-mesh, a smearing of 0.2 eV, coarser grids, larger cores for a host's late metals, and plane waves that fade out around 390 eV. r²SCAN's energies are single points at those structures, on a 6×6×6 mesh (interpolated from a coarser one) with that cutoff at 390 eV and a search for lower electronic and magnetic states, and are extrapolated from a smearing of 0.1 eV to none. PBEsol, RPBE and optB86b-vdW gave single points on the coarse mesh, with spin only where r²SCAN has moments and with those structures stretched to each one's own lattice, and take r²SCAN's correction for the mesh. HSE06 did likewise at r²SCAN's lattice, for r²SCAN's lowest form and highest saddle alone, though a hybrid on so coarse a mesh is unreliable in a conductor.", "search": "The potential found 27 forms and tried 128 paths between them. r²SCAN then made 34 relaxations, screened the saddles that could matter by single points, and made 26 climbing-image elastic bands, from bent starts. No saddle's vibrations were calculated. The search lets the guest push out a host atom that stays near, but adds no other defect to the ideal crystal. This is diffusion through the perfect lattice, while in a real film grain boundaries are often much faster.", "definitions": "The migration barrier is the highest saddle of the lowest path found on which the guest can travel without end, over the defect's lowest form. The highest saddle over the guest's own element is the solution energy plus the barrier. The guest comes from hexagonal close-packed Ti. The host's formation energy takes its carbon from diamond. A relaxation volume is by how much the defect would swell the crystal at a fixed shape (which the bulk modulus also assumes), and directions are on the conventional cell's three axes.", "known_errors": "Interstitials' barriers in compounds haven't been checked against measurements. In tests, a final mesh 1.6 times as dense moved 9 barriers by 0.01 eV on average (0.4% of their size, and 0.03 eV at most), and 21 vacancies' formation energies by 0.03 eV on average (1.4% of their size, and 0.13 eV at most). Cells of twice the size moved 14 barriers by 0.09 eV on average (3.0% of their size, and 0.39 eV at most), and 12 vacancies' formation energies by 0.07 eV on average (2.3% of their size, and 0.29 eV at most). VASP in our DFT code's place moved 7 barriers by 0.01 eV on average (0.3% of their size, and 0.02 eV at most), and 4 vacancies' formation energies by 0.01 eV on average (0.3% of their size, and 0.02 eV at most). The search can miss a lower path or form. Of 53 routes that a test searched again, twice as hard and with other potentials, 4 ended with a saddle or a resting form over 0.1 eV lower, and 2 with one that much higher, by up to 23% of the barrier. ", "host": {"name": "W₂C", "structure": "ε-Fe₂N type, a hexagonal metal with half its octahedral holes filled", "space_group": "P-31m (162)", "r²SCAN lattice constants, Å": [5.226, 5.226, 4.745], "r²SCAN bulk modulus, GPa": 352, "supercell": "108 sites, at least 11.48 Å from their images", "formation energy, eV per atom": {"r²SCAN": -0.03, "PBEsol": -0.08, "RPBE": -0.05, "optB86b-vdW": -0.07}, "r²SCAN mean Bader charges, e": {"W": 0.89, "C": -1.78}, "r²SCAN chemical potentials, in eV from the pure elements'": {"W-rich": {"W": 0.0, "C": -0.08}, "C-rich": {"W": -0.04, "C": 0.0}}}, "values": {"migration barrier, eV": {"r²SCAN": 1.34, "PBEsol": 1.44, "RPBE": 1.27, "optB86b-vdW": 1.36, "HSE06": 1.36}, "solution energy, eV": {"r²SCAN": 4.12, "PBEsol": 4.1, "RPBE": 4.26, "optB86b-vdW": 3.91}, "highest saddle over the guest's own element, eV": {"r²SCAN": 5.46, "PBEsol": 5.55, "RPBE": 5.53, "optB86b-vdW": 5.27}, "directions": "That barrier is for travel in all three dimensions.", "agreement": "r²SCAN, PBEsol, RPBE and optB86b-vdW put the migration barrier from 1.27 to 1.44 eV, a spread of 13% of r²SCAN's value."}, "rates": {"about": "Each is log₁₀ of a rate in s⁻¹, as ν exp(−E/kT) with that functional's energy. ν is 7 THz, the frequency in a sine-shaped well of the limiting hop's r²SCAN height, length and mass. That leaves out the entropy and the number of equivalent hops, which can add two or more decades, and an error of 0.1 eV is 0.75 decades at 400 °C.", "one interstitial's passages over the highest saddle": {"100 °C": {"r²SCAN": -5.2, "PBEsol": -6.7, "RPBE": -4.3, "optB86b-vdW": -5.5}, "400 °C": {"r²SCAN": 2.8, "PBEsol": 2.0, "RPBE": 3.3, "optB86b-vdW": 2.7}, "800 °C": {"r²SCAN": 6.6, "PBEsol": 6.1, "RPBE": 6.9, "optB86b-vdW": 6.5}}}, "the lowest form, in r²SCAN": {"form": "The guest lies off the sites, 1.58 Å from the nearest. Empty or shared site: W (1.6 Å from the guest). An atom of W (2.3 Å from the guest) lies off the sites, 2.24 Å from an atom of C.", "guest's nearest atoms' distances, Å": {"C": [2.22, 2.28, 2.29, 2.29], "W": [2.34, 2.43, 2.43, 2.67, 2.67, 2.75]}, "guest's Bader charge, e": 1.18, "guest's Bader volume, Å³": 8.3, "guest's moment, μB": 0.0, "relaxation volume, Å³": 13.8, "atoms around the guest (x y z from it, Å)": "C 0.29 0.50 -2.14; C 0.30 0.53 2.20; C -2.14 -0.82 0.02; C 0.36 -2.26 0.02; W -0.81 -1.40 -1.68; W 1.58 -1.12 1.48; W -1.76 0.81 1.48; W -0.59 2.28 -1.27; W 2.27 0.63 -1.27; W 1.23 2.13 1.22; W -1.39 -2.41 1.15; C 3.03 -0.91 -0.01; C -2.30 2.17 -0.01; W -3.09 0.60 -1.17; W 2.07 -2.37 -1.17"}, "the highest saddle, in r²SCAN": {"on a hop in which": "the guest moves 1.38 Å", "guest's nearest atoms' distances, Å": {"C": [2.18, 2.22, 2.79], "W": [2.41, 2.43, 2.5, 2.57, 2.59]}, "guest's Bader charge, e": 1.09, "guest's Bader volume, Å³": 9.1, "guest's moment, μB": 0.0, "relaxation volume, Å³": 17.3, "atoms around the guest (x y z from it, Å)": "C -0.31 -0.64 -2.06; C -0.25 2.20 0.16; W 0.27 1.53 -1.84; W -1.14 1.11 1.84; W 1.63 -0.91 1.67; W -2.19 -0.87 -1.03; W 0.64 -2.35 -0.91; C -0.28 -0.70 2.68; W -1.12 -2.20 1.47; W 1.47 2.25 1.43; W -2.19 2.22 -0.75; C 2.27 0.86 -2.16; C 2.36 -2.26 0.27; W 3.14 -0.67 -0.87"}, "path": {"about": "Energies here are r²SCAN's with the quicker settings, over form A, which is the lowest with the final ones. These hops can be repeated without end, and each round advances the guest by 4.75 Å along [0 0 1] on average.", "forms": {"A": {"energy, eV": 0.0, "form": "The guest lies off the sites, 1.58 Å from the nearest. Empty or shared site: W (1.6 Å from the guest). An atom of W (2.3 Å from the guest) lies off the sites, 2.24 Å from an atom of C."}, "B": {"energy, eV": 0.81, "form": "The guest lies off the sites, 0.75 Å from the nearest. Empty or shared sites: W (0.7 Å from the guest), W (3.4 Å from the guest). An atom of W (2.4 Å from the guest) lies off the sites, 2.29 Å from an atom of C. An atom of W (3.9 Å from the guest) lies off the sites, 2.03 Å from an atom of C."}, "C": {"energy, eV": 0.65, "form": "The guest is on a site of W, 0.02 Å from its centre. Empty or shared site: W (2.9 Å from the guest). An atom of W (2.8 Å from the guest) lies off the sites, 2.24 Å from an atom of C. An atom of W (3.8 Å from the guest) lies off the sites, 2.2 Å from an atom of C."}, "D": {"energy, eV": 0.67, "form": "The guest is on a site of W, 0.15 Å from its centre. Empty or shared sites: W (2.8 Å from the guest), W (3.0 Å from the guest). An atom of W (2.9 Å from the guest) lies off the sites, 2.04 Å from an atom of C. An atom of W (3.1 Å from the guest) lies off the sites, 2.31 Å from an atom of C. An atom of W (3.1 Å from the guest) lies off the sites, 2.04 Å from an atom of C."}, "E": {"energy, eV": 0.44, "form": "The guest is on a site of W, 0.17 Å from its centre. Empty or shared site: W (3.2 Å from the guest). An atom of W (2.7 Å from the guest) lies off the sites, 2.21 Å from an atom of C. An atom of W (3.7 Å from the guest) lies off the sites, 2.25 Å from an atom of C."}, "F": {"energy, eV": 0.3, "form": "The guest is on a site of W, 0.05 Å from its centre. Empty or shared site: W (4.3 Å from the guest). An atom of W (2.8 Å from the guest) lies off the sites, 2.17 Å from an atom of C. An atom of W (5.1 Å from the guest) lies off the sites, 2.26 Å from an atom of C."}, "G": {"energy, eV": 0.43, "form": "The guest lies off the sites, 0.83 Å from the nearest. Empty or shared site: W (0.8 Å from the guest). An atom of W (2.3 Å from the guest) lies off the sites, 2.17 Å from an atom of C."}, "H": {"energy, eV": 0.86, "form": "The guest lies off the sites, 1.71 Å from the nearest. Empty or shared sites: W (1.7 Å from the guest), W (1.7 Å from the guest). An atom of W (2.4 Å from the guest) lies off the sites, 2.03 Å from an atom of C. An atom of W (2.4 Å from the guest) lies off the sites, 2.03 Å from an atom of C."}}, "hops": [{"from": "A", "to": "B", "in which": "an atom of W moves 1.36 Å and the guest moves 1.2 Å", "top, eV": 1.03}, {"from": "B", "to": "C", "in which": "an atom of W moves 1.35 Å", "top, eV": 1.31}, {"from": "C", "to": "D", "in which": "an atom of W moves 1.4 Å", "top, eV": 1.22}, {"from": "D", "to": "E", "in which": "an atom of W moves 1.36 Å", "top, eV": 1.02}, {"from": "E", "to": "F", "in which": "an atom of W moves 0.65 Å", "top, eV": 0.55}, {"from": "F", "to": "G", "in which": "an atom of W moves 1.44 Å", "top, eV": 0.73}, {"from": "G", "to": "H", "in which": "the guest moves 1.38 Å", "top, eV": 1.36}, {"from": "H", "to": "G", "in which": "the guest moves 1.38 Å", "top, eV": 1.36}, {"from": "G", "to": "F", "in which": "an atom of W moves 1.44 Å", "top, eV": 0.73}, {"from": "F", "to": "E", "in which": "an atom of W moves 0.65 Å", "top, eV": 0.55}, {"from": "E", "to": "D", "in which": "an atom of W moves 1.36 Å", "top, eV": 1.02}, {"from": "D", "to": "C", "in which": "an atom of W moves 1.4 Å", "top, eV": 1.22}, {"from": "C", "to": "B", "in which": "an atom of W moves 1.35 Å", "top, eV": 1.31}, {"from": "B", "to": "A", "in which": "an atom of W moves 1.36 Å and the guest moves 1.2 Å", "top, eV": 1.03}, {"from": "A", "to": "A", "in which": "the guest moves 1.39 Å", "top, eV": 0.11}]}, "run_times": ["r²SCAN relaxation of the perfect supercell, in our DFT code (108 atoms): 67 s on 16 vCPUs (AMD EPYC).", "r²SCAN single points at the full cutoff, on the fine mesh with a search for lower electronic states, and on the coarse mesh, in our DFT code, 5 runs (108 to 109 atoms): 229 to 483 s each on 32 vCPUs (AMD EPYC).", "single points in PBEsol, RPBE, optB86b-vdW, in our DFT code, 2 runs (108 to 109 atoms): 149 to 2,009 s each on 8 vCPUs (AMD EPYC, Intel Xeon).", "relaxations of a reference crystal or molecule in each functional, in our DFT code, 8 runs (1 to 9 atoms): 4 to 70 s each on 8 vCPUs (AMD EPYC).", "a search for forms and paths with the learned potential PET-OMat-S 1.0, which only proposes structures, 2 runs (109 atoms): 1,231 to 1,250 s each on 8 vCPUs (AMD EPYC, Intel Xeon).", "a stretch of the search for the lowest path, which is many r²SCAN relaxations and elastic bands, in our DFT code, 6 runs (109 atoms): 1,528 to 3,421 s each on 16 vCPUs (AMD EPYC, Intel Xeon).", "single points in HSE06, in our DFT code (109 atoms): 40 s on one H100."]}